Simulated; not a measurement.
{"formula": "FrHg3F7", "space_group": "C2/m", "property": "band gap", "method": {"name": "HSE06, without phonons or spin–orbit coupling, but for the values that name the coupling", "program": "dft", "known_error": "In our tests on 150 semiconductors to which it gave 1 to 4 eV, HSE06 missed the measured gap by 0.3 eV on average, and was up to about 1 eV too narrow in ionic ones."}, "notes": ["HSE06's band edges were sought on its k-mesh, at points where the ground state's bands lie at or near their edges, and where its own levels pointed to a narrower gap. So a place that symmetry doesn't fix is usually taken from those bands, and is only rough.", "The change that spin–orbit coupling makes to the gap is from HSE06 made self-consistent with it.", "In our tests on 16 gaps under 4 eV, HSE06 with the coupling was 0.2 eV narrower than measured on average, and it can be 1 eV narrower in an ionic crystal.", "Coordinates of k are in the reciprocal axes of the conventional cell.", "The remaining notes are on the crystal's structure and ground state.", "Nearly all the compounds of Fr from which the hull is built are copies of like elements' compounds, so a missing competing phase is likelier than usual."], "values": {"band_gap_eV": 2.92, "gap_type": "indirect", "valence_top_at": "near k = (0.06, 0.46, −0.01)", "conduction_bottom_at": "Γ", "least_direct_gap_eV": 3.11, "least_direct_gap_at": "Γ", "band_gap_with_spin_orbit_eV": 2.81, "least_direct_gap_with_spin_orbit_eV": 3.01}, "structure": {"cell": {"a": 7.452, "b": 8.507, "c": 6.143, "beta": 106.3}, "sites": [["Fr", "2a", 0, 0, 0], ["Hg", "2b", 0, 0.5, 0], ["Hg", "4h", 0, 0.265, 0.5], ["F", "2c", 0, 0, 0.5], ["F", "4i", 0.3856, 0, 0.2865], ["F", "8j", 0.1791, 0.2995, 0.2521]], "relaxed_in": "r²SCAN", "starting_structure": "a guess, made by putting other elements into another crystal's structure, with its cell estimated from like compounds, by learned potentials and a fit to DFT's volumes"}, "ground_state": {"method": "r²SCAN", "program": "dft", "energy_above_hull_meV_per_atom": 61, "band_gap_eV": 1.7, "band_gap_with_spin_orbit_eV": 1.58, "magnetic_order": "none"}, "run_times": {"this_property": ["HSE06 single point with band energies, 2 runs (11 atoms): 15 s (18 k-points, bands at 2 k-points) and 20 s (48 k-points, bands at 3 k-points) on 16 vCPUs (Intel Xeon).", "HSE06+SOC single point with band energies (11 atoms, 18 k-points, bands at 2 k-points): 2.8 min on 32 vCPUs (Intel Xeon).", "Together these used 99 vCPU-minutes."]}}